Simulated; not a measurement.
{"material": "P6₃/mmc Hf(0001) on C2/c SrGa₄O₇(100)", "family": "metals on semiconductors and insulators", "design": {"substrate": "SrGa4O7", "film": "Hf", "fit": 1}, "method": "One abrupt interface between two stoichiometric slabs in vacuum, at 0 K, with the film strained to the substrate. Indices are on the axes of each space group's standard setting. Each crystal was relaxed beforehand in r²SCAN+rVV10 in VASP. The learned potential PET-MAD ranked its faces and endings, and with D3 chose the arrangement, and but for magnetic metals and some other magnets set the film's thinning and inner displacements and each slab's far face, which DFT holds as they are. r²SCAN+rVV10 in our DFT code (PAW, 480 eV, dipole correction) relaxed up to 6 Å on each side of the interface, and the same atoms of each slab alone, for up to three pairs of endings. The values are those of the pair with the highest work of separation less the cost of its two cuts, which is the potential's less what the bare slabs gain in DFT. Band edges are those of the unstrained bulk crystals in HSE06, plus any spin–orbit shift from r²SCAN in VASP, lined up by the atoms' potentials in each slab's middle, and followed to the interface along any field there.", "check_against_measurements": {"summary": "The barriers were compared with published measurements on 249 pairs, whatever face was measured and with a pair's two barriers related by its measured gap, and were 0.45 eV off for electrons and 0.53 for holes (root mean square), with the largest misses on wide gaps. Their differences between two substrates under one metal beat predicting none, though for electrons only narrowly without the gaps of over 5 eV, but those between two metals on one substrate didn't: they were 0.44 eV off against 0.38, though 70% of those measured at 0.2 eV or more had the right sign. The works were compared with those of 62 pairs, mostly from liquid drops on ceramics or glass and then raised by 28% (the median by which the solid metals' calculated surface energies exceed their liquids' measured surface tensions), and were 0.76 J/m² too high on average, most of all on nitrides, SiC and diamond, and their differences were worse than predicting none (1.04 against 0.54 J/m²). The dipole is unchecked. Where two metals' barriers were calculated to differ by 0.65 eV or more, the measured difference was typically a third of that, so a ranking of metals is the calculation's, and may not hold in real contacts. The 25 electron barriers that were calculated at 0.6 eV or less, with 1.5 eV or more for holes, were 0.5 eV too low on average. About a fifth of the library was added after this comparison: most of its magnets, ordered alloys and semimetals, every crystal of over 24 atoms, and those with Pr, Nd or a noble gas. Eleven electron barriers with those metals, seven of them Cr's, were then 0.77 eV off, or 0.43 without Cr on BN, which was 2.2 eV too low. Three more were stopped unfinished.", "properties": {"electron barrier": {"bar": "missed, with an error in a change of substrate of 0.63 eV, against a bar of 0.40 and 1.31 for predicting no change", "least_change_taken_as_resolved": "0.65 eV"}, "hole barrier": {"bar": "missed, with an error in a change of substrate of 0.80 eV, against a bar of 0.40 and 1.71 for predicting no change", "least_change_taken_as_resolved": "0.8 eV"}}, "failed": {"a barrier's change between two metals on one substrate": "an error of 0.44 eV, against a bar of 0.40 and 0.38 for predicting no change", "work of separation": "an error in a change of 1.04 J/m², against a bar of 0.45 and 0.54 for predicting no change"}}, "known_limit": "Against measurements of liquid metals on crystals with a gap, this method's works of separation did worse than predicting no change. They are those of ideal, clean faces, and can be many times the measured ones, above all on diamond, SiC and nitrides.", "warnings": ["Nothing tests how far the two crystals would react in time, or whether this interface could be grown. Other faces, endings or oxygen contents can give very different values."], "substrate": {"formula": "SrGa4O7", "space_group": "C2/c", "lattice_lengths_A": [13.459, 9.214, 5.705], "face": "(100)", "cells_in_the_ending": 1, "outer_planes_before_relaxing": "Ga₂O₄, Ga₂O₂ at 0.8 Å, Ga₂O₂ at 2.7 Å", "on_the_relaxed_bare_face": "each element's outermost atom lies at a depth of 0.0 Å for O, 0.4 Å for Ga and 4.9 Å for Sr", "hse06_gap_eV": 4.37, "r2scan_rvv10_gap_without_spin_orbit_coupling_eV": 3.16, "spin_orbit_coupling_included": true, "bare_ionisation_energy_eV": 8.58, "bare_electron_affinity_eV": 4.2}, "film": {"formula": "Hf", "space_group": "P6_3/mmc", "lattice_lengths_A": [3.183, 3.183, 5.022], "face": "(0001)", "cells_in_the_ending": 1, "outer_planes_before_relaxing": "Hf, Hf at 2.5 Å", "note": "The lattice lengths are the unstrained crystal's, and the bare levels the strained film's.", "bare_work_function_eV": 4.61}, "fit": "6 cells of Hf(0001) on 1 of SrGa₄O₇(100), with [1-100] along [001], in 52.6 Å² and 102 atoms; the film is strained by +3.5% and −3.5% in the plane and −0.5% along its normal", "values": {"electron_barrier_eV": 0.51, "hole_barrier_eV": 3.87, "work_of_separation_J_per_m2": 3.58, "shortest_distance_across_A": 2.08, "interface_dipole_eV": -0.1}, "standard_errors": {}, "definitions": {"electron_barrier_eV": "The substrate's conduction edge less the Fermi level.", "hole_barrier_eV": "The Fermi level less the substrate's valence edge.", "work_of_separation_J_per_m2": "The energy to part the interface into two relaxed slabs, with the film still strained.", "shortest_distance_across_A": "The shortest distance between an atom of the substrate and one of the film.", "interface_dipole_eV": "How far joining raises the film's levels against the substrate's, from where a common vacuum level puts them."}, "search": ["the learned potential PET-MAD, with D3's dispersion, relaxed 48 placings of 3 pairs of endings, and has a work of separation of 3.56 J/m² for this one", "SrGa₄O₇ ends, before relaxing and in one cell of its face, in Ga₂O₄, Ga₂O₂ at 0.8 Å, Ga₂O₂ at 2.7 Å", "Hf ends, before relaxing and in one cell of its face, in Hf, Hf at 2.5 Å"], "other_endings": ["in the same DFT with SrGa₄O₇ ending in Sr₂O₂, Ga₂O₄ at 1.5 Å, Ga₂O₂ at 2.3 Å, which ranks 0.73 J/m² behind: electron barrier 0.16 eV, hole barrier 4.22 eV, dipole +3.48 eV and work of separation 2.86 J/m², with a bare ionisation energy of 5.35 eV for SrGa₄O₇ and Hf–O nearest across (its joined cell's furthest atom, of O, moved 3.91 Å; less sure, for charge in r²SCAN's own bands, a rearranged joined cell and the start of a reaction or of mixing)"], "bonding": "shortest distance across 2.08 Å (Hf–O, the film's atom first); contacts within 1.17 times their covalent radii and 0.7 Å of both atoms' shortest: Hf–O 7.6 per nm² at 2.08 Å, Hf–Ga 7.6 per nm² at 2.86–2.97 Å", "structure": {"cell_A": [[5.705, 0.0, 0.0], [0.0, 9.214, 0.0], [0.0, 0.0, 43.2]], "symbols": "Sr Sr O O O O Ga Ga O O Ga Ga O O O O Ga Ga O O Ga Ga O O Sr Sr O O O O Ga Ga O O Ga Ga O O O O Ga Ga O O Ga Ga O O Sr Sr O O O O Ga Ga O O Ga Ga O O O O Ga Ga O O Ga Ga O O Hf Hf Hf Hf Hf Hf Hf Hf Hf Hf Hf Hf Hf Hf Hf Hf Hf Hf Hf Hf Hf Hf Hf Hf Hf Hf Hf Hf Hf Hf", "substrate_atoms": 72, "positions_from_the_learned_potential_A": [[5.21, 7.0, 6.97], [2.35, 2.21, 6.97], [4.0, 9.19, 6.64], [1.14, 0.02, 6.64], [0.57, 5.06, 7.89], [3.42, 4.14, 7.9], [2.52, 8.66, 7.74], [5.36, 0.55, 7.74], [2.92, 6.91, 7.92], [0.07, 2.3, 7.93], [2.23, 5.38, 8.59], [5.08, 3.83, 8.6], [0.17, 8.38, 8.88], [3.03, 0.83, 8.88], [2.02, 5.16, 10.43], [4.87, 4.06, 10.43], [0.3, 8.4, 10.71], [3.15, 0.81, 10.71], [5.37, 6.83, 11.41], [2.52, 2.38, 11.41], [0.36, 5.19, 11.36], [3.21, 4.03, 11.35], [1.96, 8.78, 11.39], [4.82, 0.44, 11.39], [0.63, 1.73, 12.9], [3.49, 7.49, 12.9], [0.63, 4.28, 12.9], [3.49, 4.94, 12.9], [2.16, 0.44, 14.4], [5.01, 8.78, 14.4], [3.89, 4.05, 14.44], [1.03, 5.16, 14.44], [4.53, 2.37, 14.46], [1.68, 6.84, 14.46], [3.82, 0.81, 15.08], [0.97, 8.4, 15.08], [2.22, 4.02, 15.34], [5.07, 5.2, 15.34], [3.72, 0.59, 16.93], [0.87, 8.62, 16.93], [2.13, 3.79, 17.2], [4.98, 5.42, 17.2], [1.41, 2.24, 17.81], [4.27, 6.98, 17.81], [2.06, 0.56, 17.83], [4.91, 8.66, 17.83], [3.79, 4.17, 17.87], [0.93, 5.04, 17.87], [2.46, 6.34, 19.38], [5.31, 2.88, 19.38], [2.46, 8.88, 19.38], [5.31, 0.33, 19.38], [4.03, 5.04, 20.86], [1.18, 4.17, 20.86], [0.02, 8.64, 20.89], [2.87, 0.58, 20.89], [0.68, 6.98, 21.0], [3.53, 2.24, 20.99], [5.68, 5.39, 21.54], [2.83, 3.82, 21.55], [4.07, 8.68, 21.85], [1.22, 0.53, 21.85], [5.6, 5.14, 23.39], [2.75, 4.08, 23.39], [3.91, 8.43, 23.65], [1.05, 0.79, 23.65], [3.2, 6.87, 24.28], [0.35, 2.34, 24.28], [4.04, 5.04, 24.42], [1.18, 4.17, 24.42], [5.61, 8.69, 24.38], [2.76, 0.53, 24.38], [2.82, 3.85, 36.56], [1.8, 2.31, 34.15], [2.88, 3.85, 31.6], [1.78, 2.29, 29.07], [2.92, 3.86, 26.79], [2.82, 6.92, 36.56], [1.8, 5.39, 34.15], [2.88, 6.92, 31.6], [1.86, 5.42, 29.16], [2.88, 6.87, 26.34], [5.67, 5.38, 36.56], [4.65, 3.85, 34.15], [0.03, 5.39, 31.6], [4.71, 3.82, 29.16], [0.06, 5.35, 26.79], [2.82, 0.78, 36.56], [1.8, 8.46, 34.15], [2.88, 0.78, 31.6], [1.8, 8.44, 29.04], [2.88, 0.79, 26.45], [5.67, 8.45, 36.56], [4.65, 6.92, 34.15], [0.03, 8.46, 31.6], [4.64, 6.94, 29.07], [0.02, 8.44, 26.45], [5.67, 2.31, 36.56], [4.65, 0.78, 34.15], [0.03, 2.32, 31.6], [4.65, 0.79, 29.03], [0.03, 2.35, 26.34]], "relaxed_positions_A": [[5.21, 7.0, 6.97], [2.35, 2.21, 6.97], [4.0, 9.19, 6.64], [1.14, 0.02, 6.64], [0.57, 5.06, 7.89], [3.42, 4.14, 7.9], [2.52, 8.66, 7.74], [5.36, 0.55, 7.74], [2.92, 6.91, 7.92], [0.07, 2.3, 7.93], [2.23, 5.38, 8.59], [5.08, 3.83, 8.6], [0.17, 8.38, 8.88], [3.03, 0.83, 8.88], [2.02, 5.16, 10.43], [4.87, 4.06, 10.43], [0.3, 8.4, 10.71], [3.15, 0.81, 10.71], [5.37, 6.83, 11.41], [2.52, 2.38, 11.41], [0.36, 5.19, 11.36], [3.21, 4.03, 11.35], [1.96, 8.78, 11.39], [4.82, 0.44, 11.39], [0.63, 1.73, 12.9], [3.49, 7.49, 12.9], [0.63, 4.28, 12.9], [3.49, 4.94, 12.9], [2.16, 0.44, 14.4], [5.01, 8.78, 14.4], [3.89, 4.05, 14.44], [1.03, 5.16, 14.44], [4.53, 2.37, 14.46], [1.68, 6.84, 14.46], [3.82, 0.81, 15.08], [0.97, 8.4, 15.08], [2.22, 4.02, 15.34], [5.07, 5.2, 15.34], [3.72, 0.59, 16.93], [0.87, 8.62, 16.93], [2.13, 3.79, 17.2], [4.98, 5.42, 17.2], [1.41, 2.24, 17.81], [4.27, 6.98, 17.81], [2.06, 0.56, 17.83], [4.91, 8.66, 17.83], [3.79, 4.17, 17.87], [0.93, 5.04, 17.87], [2.46, 6.34, 19.38], [5.31, 2.88, 19.38], [2.46, 8.88, 19.38], [5.31, 0.33, 19.38], [4.04, 5.02, 20.81], [1.19, 4.2, 20.81], [-0.0, 8.64, 20.9], [2.85, 0.58, 20.9], [0.65, 6.98, 20.94], [3.5, 2.24, 20.94], [5.68, 5.39, 21.54], [2.83, 3.83, 21.54], [4.04, 8.66, 21.83], [1.19, 0.56, 21.83], [5.58, 5.11, 23.36], [2.73, 4.11, 23.36], [3.92, 8.41, 23.65], [1.07, 0.81, 23.65], [3.24, 6.86, 24.32], [0.39, 2.36, 24.32], [4.04, 5.0, 24.45], [1.19, 4.22, 24.45], [5.65, 8.66, 24.3], [2.8, 0.56, 24.3], [2.81, 3.84, 36.51], [1.79, 2.31, 34.1], [2.87, 3.84, 31.54], [1.77, 2.26, 29.03], [2.92, 3.87, 26.83], [2.81, 6.91, 36.51], [1.79, 5.38, 34.1], [2.87, 6.91, 31.54], [1.91, 5.42, 29.12], [2.87, 6.92, 26.36], [5.66, 5.37, 36.51], [4.64, 3.84, 34.1], [0.02, 5.38, 31.54], [4.76, 3.8, 29.12], [0.07, 5.35, 26.83], [2.81, 0.77, 36.51], [1.79, 8.45, 34.1], [2.87, 0.77, 31.54], [1.76, 8.44, 29.0], [2.87, 0.8, 26.37], [5.66, 8.45, 36.51], [4.64, 6.91, 34.1], [0.02, 8.45, 31.54], [4.63, 6.96, 29.03], [0.01, 8.42, 26.37], [5.66, 2.3, 36.51], [4.64, 0.77, 34.1], [0.02, 2.31, 31.54], [4.62, 0.78, 29.0], [0.02, 2.3, 26.36]], "largest_force_eV_per_A": 0.044}, "run_times": ["structure search with the learned potential PET-MAD and D3 (102 atoms): 454 s on 16 vCPUs (AMD EPYC).", "r²SCAN+rVV10 potentials and edges of a bulk crystal in our DFT code (24 atoms): 7 s on 16 vCPUs (AMD EPYC).", "HSE06 band edges of a bulk crystal in our DFT code (24 atoms): 18 s on 60 vCPUs (AMD EPYC).", "r²SCAN+rVV10 relaxation of a slab in our DFT code, 5 runs (30 to 102 atoms): 58 to 2,739 s each on 16 vCPUs (AMD EPYC, Intel Xeon).", "r²SCAN+rVV10 single point of a slab in our DFT code, 5 runs (30 to 102 atoms): 51 to 659 s each on 16 vCPUs (AMD EPYC, Intel Xeon)."]}